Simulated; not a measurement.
{"formula": "LaTiTa3O11", "space_group": "C2", "property": "Bader charges", "method": {"name": "r²SCAN, with Bader's analysis of the density", "program": "our DFT code", "known_error": "In our tests on over 100 crystals, our DFT code's and VASP's mean charges of an element differed by 0.01 e in the median, and by about 0.3 e at most, in perchlorates, where our DFT code's match a calculation with all the electrons."}, "notes": ["Sites are numbered by element in the order of the structure's list, and are given only where an element's atoms differ by 0.05 e or more.", "A Bader charge is not an oxidation state: in a salt it's usually smaller, and in an alloy it also counts how the atoms share the space.", "Our own script averages the atoms' charges, and gives any maximum of the density on a bond between two like atoms of a non-metal or metalloid to those atoms.", "The values leave out spin–orbit coupling.", "The remaining notes are on the crystal's structure and ground state.", "In a wide-gap oxide of Ti, V, Nb, Ta, Mo or W, the gap in r²SCAN is typically 0 to 15% below the measured edge of absorption, by our tests."], "structure": {"cell": {"a": 6.113, "b": 10.95, "c": 12.292, "beta": 90.24}, "sites": [["La", "2a", 0, 0, 0], ["La", "2b", 0, 0.3336, 0.5], ["Ti", "4c", 0.168, 0.4944, 0.2512], ["Ta", "2a", 0, 0.3356, 0], ["Ta", "2b", 0, 0.0024, 0.5], ["Ta", "4c", 0.1335, 0.1627, 0.2487], ["Ta", "4c", 0.1771, 0.8409, 0.2504], ["O", "4c", 0.0028, 0.9938, 0.7867], ["O", "4c", 0.0077, 0.3313, 0.2864], ["O", "4c", 0.1018, 0.1928, 0.0924], ["O", "4c", 0.1062, 0.1368, 0.4085], ["O", "4c", 0.1079, 0.7721, 0.7478], ["O", "4c", 0.1242, 0.5394, 0.7517], ["O", "4c", 0.1543, 0.4483, 0.0948], ["O", "4c", 0.1591, 0.8822, 0.4068], ["O", "4c", 0.2319, 0.1641, 0.7497], ["O", "4c", 0.2369, 0.8477, 0.0924], ["O", "4c", 0.2414, 0.4818, 0.4049]], "relaxed_in": "r²SCAN", "starting_structure": "a guess, made by putting other elements into another crystal's structure, and relaxing or resizing it with learned potentials"}, "values": {"mean_charges_e": {"La": 2.25, "Ti": 2.38, "Ta": 3.05, "O": -1.25}, "charges_of_unlike_sites_e": {"O1": -1.29, "O2": -1.29, "O3": -1.28, "O4": -1.28, "O5": -1.19, "O6": -1.18, "O7": -1.25, "O8": -1.29, "O9": -1.22, "O10": -1.28, "O11": -1.25}, "mean_basin_volumes_Å3": {"La": 18.7, "Ti": 7.1, "Ta": 8.9, "O": 13.4}}, "ground_state": {"method": "r²SCAN", "program": "our DFT code", "energy_above_hull_meV_per_atom": 0, "magnetic_order": "none"}, "notes_on_the_results": {"notes": ["The basins leave out 3% of the cell, where the density is under 0.001 electrons per bohr³."]}, "run_times": {"this_property": ["Our DFT code, r²SCAN single point with Bader charges (32 atoms, 108 k-points): 27 s on 16 vCPUs (AMD EPYC)."]}}